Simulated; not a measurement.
{"material": "I4/mmm Ba₄As₂O(001) on Pnma Sb₂Se₃(100)", "family": "junctions of semiconductors and insulators", "design": {"substrate": "Sb2Se3", "film": "Ba4As2O", "fit": 1}, "method": "One abrupt interface between two stoichiometric slabs in vacuum, at 0 K, with the film strained to the substrate. Indices are on the axes of each space group's standard setting. Each crystal was relaxed beforehand in r²SCAN+rVV10 in VASP. The learned potential PET-MAD ranked its faces and endings, and with D3 chose the arrangement, and but for magnetic metals and some other magnets set the film's thinning and inner displacements and each slab's far face, which DFT holds as they are. r²SCAN+rVV10 in our DFT code (PAW, 480 eV, dipole correction) relaxed up to 6 Å on each side of the interface, and the same atoms of each slab alone, for up to three pairs of endings. The values are those of the pair with the highest work of separation less the cost of its two cuts, which is the potential's less what the bare slabs gain in DFT. Band edges are those of the unstrained bulk crystals in HSE06, plus any spin–orbit shift from r²SCAN in VASP, lined up by the atoms' potentials in each slab's middle, and followed to the interface along any field there.", "check_against_measurements": {"summary": "The valence offsets were compared with published measurements on 103 pairs, whatever face was measured, and the conduction offsets on 40, many of them derived from measured gaps. They were 0.91 and 0.93 eV off (root mean square). Half of the valence offsets were within 0.38 eV, but 19 missed by over 1 eV, and the worst by 3.9 eV. Sorted afterwards, those with a face that is said to be made neutral by a partly filled plane, or with a warning of a field, did no better than predicting no change, and those with a gap of over 6 eV were about 1.2 eV off. The work and the dipole are unchecked. About a fifth of the library was added after this comparison: most of its magnets, ordered alloys and semimetals, every crystal of over 24 atoms, and those with Pr, Nd or a noble gas.", "properties": {"valence offset": {"bar": "missed, with a mean error in a change of 0.92 eV, against a bar of 0.35 and 1.76 for predicting no change", "least_change_taken_as_resolved": "0.95 eV"}, "conduction offset": {"bar": "missed, with a mean error in a change of 0.70 eV, against a bar of 0.35 and 1.42 for predicting no change", "least_change_taken_as_resolved": "0.95 eV"}}}, "known_limit": "Our DFT code often warns that a k-mesh, which is shifted off Γ, lacks the crystal's symmetry. For 107 bulk crystals with that warning, the HSE06 gaps were within 0.1 eV of VASP's. Its effect on the slabs is untested.", "warnings": ["Nothing tests how far the two crystals would react in time, or whether this interface could be grown. Other faces, endings or oxygen contents can give very different values."], "caution": "Some of these results are doubtful; see the notes after them.", "substrate": {"formula": "Sb2Se3", "space_group": "Pnma", "lattice_lengths_A": [11.993, 3.991, 11.636], "face": "(100)", "cells_in_the_ending": 1, "outer_planes_before_relaxing": "Se, SbSe at 0.9 Å, SbSe at 2.0 Å, SbSe at 3.0 Å", "on_the_relaxed_bare_face": "each element's outermost atom lies at a depth of 0.0 Å for Se and 0.9 Å for Sb", "hse06_gap_eV": 1.34, "r2scan_rvv10_gap_without_spin_orbit_coupling_eV": 1.12, "spin_orbit_coupling_included": true, "bare_ionisation_energy_eV": 5.48, "bare_electron_affinity_eV": 4.14}, "film": {"formula": "Ba4As2O", "space_group": "I4/mmm", "lattice_lengths_A": [5.136, 5.136, 17.242], "face": "(001)", "cells_in_the_ending": 1, "outer_planes_before_relaxing": "Ba, As at 0.7 Å", "on_the_relaxed_bare_face": "each element's outermost atom lies at a depth of 0.0 Å for Ba, 0.7 Å for As and 2.5 Å for O", "note": "The lattice lengths are the unstrained crystal's, and the bare levels the strained film's.", "hse06_gap_eV": 1.13, "r2scan_rvv10_gap_without_spin_orbit_coupling_eV": 0.94, "spin_orbit_coupling_included": true, "bare_ionisation_energy_eV": 3.45, "bare_electron_affinity_eV": 2.32}, "fit": "5 cells of Ba₄As₂O(001) on 3 of Sb₂Se₃(100), with [120] along [001], in 139.3 Å² and 225 atoms; the film is strained by +4.3% and +1.3% in the plane and −1.4% along its normal", "values": {"valence_offset_eV": 0.95, "conduction_offset_eV": 0.74, "work_of_separation_J_per_m2": 0.75, "shortest_distance_across_A": 2.5, "interface_dipole_eV": -1.08, "alignment": "staggered (type II), with the lower conduction edge in Sb₂Se₃ and the higher valence edge in Ba₄As₂O"}, "standard_errors": {}, "definitions": {"valence_offset_eV": "The film's valence edge less the substrate's.", "conduction_offset_eV": "The film's conduction edge less the substrate's.", "work_of_separation_J_per_m2": "The energy to part the interface into two relaxed slabs, with the film still strained.", "shortest_distance_across_A": "The shortest distance between an atom of the substrate and one of the film.", "interface_dipole_eV": "How far joining raises the film's levels against the substrate's, from where a common vacuum level puts them."}, "search": ["the learned potential PET-MAD, with D3's dispersion, relaxed 32 placings, and has a work of separation of 0.81 J/m² for this one", "Sb₂Se₃ ends, before relaxing and in one cell of its face, in Se, SbSe at 0.9 Å, SbSe at 2.0 Å, SbSe at 3.0 Å", "Ba₄As₂O ends, before relaxing and in one cell of its face, in Ba, As at 0.7 Å"], "other_endings": [], "bonding": "shortest distance across 2.50 Å (As–Sb, the film's atom first); contacts within 1.17 times their covalent radii and 0.7 Å of both atoms' shortest: As–Sb 1.4 per nm² at 2.50–2.54 Å, Ba–Se 9.3 per nm² at 3.18–3.69 Å, Ba–Sb 1.4 per nm² at 3.66–3.83 Å", "structure": {"cell_A": [[0.0, 11.636, 0.0], [-11.974, 0.0, 0.0], [0.0, 0.0, 64.0]], "symbols": "Se Sb Se Se Sb Sb Se Se Sb Se Se Sb Se Se Sb Sb Se Se Sb Se Se Sb Se Se Sb Sb Se Se Sb Se Se Sb Se Se Sb Sb Se Se Sb Se Se Sb Se Se Sb Sb Se Se Sb Se Se Sb Se Se Sb Sb Se Se Sb Se Se Sb Se Se Sb Sb Se Se Sb Se Se Sb Se Se Sb Sb Se Se Sb Se Se Sb Se Se Sb Sb Se Se Sb Se Se Sb Se Se Sb Sb Se Se Sb Se Se Sb Se Se Sb Sb Se Se Sb Se Se Sb Se Se Sb Sb Se Se Sb Se Ba As Ba Ba O As Ba Ba As Ba Ba O As Ba Ba As Ba Ba O As Ba Ba As Ba Ba O As Ba Ba As Ba Ba O As Ba Ba As Ba Ba O As Ba Ba As Ba Ba O As Ba Ba As Ba Ba O As Ba Ba As Ba Ba O As Ba Ba As Ba Ba O As Ba Ba As Ba Ba O As Ba Ba As Ba Ba O As Ba Ba As Ba Ba O As Ba Ba As Ba Ba O As Ba Ba As Ba Ba O As Ba", "substrate_atoms": 120, "positions_from_the_learned_potential_A": [[-6.99, 2.22, 7.75], [-5.0, 0.53, 8.62], [-5.0, 5.28, 8.57], [-6.99, 10.08, 9.74], [-6.99, 4.04, 9.81], [-4.99, 7.88, 10.73], [-4.99, 1.49, 11.0], [-6.99, 6.42, 11.83], [-6.99, 11.21, 12.07], [-4.99, 9.39, 12.9], [-6.99, 3.57, 13.85], [-4.99, 5.38, 14.63], [-4.99, 0.63, 14.84], [-6.99, 7.3, 15.73], [-6.99, 2.0, 16.01], [-4.99, 9.64, 16.73], [-4.99, 4.33, 17.01], [-6.99, 11.0, 17.9], [-6.99, 6.26, 18.11], [-4.99, 8.07, 18.89], [-6.99, 2.25, 19.85], [-4.99, 0.44, 20.63], [-4.99, 5.18, 20.84], [-6.99, 10.15, 21.73], [-6.99, 3.82, 22.01], [-4.99, 7.81, 22.73], [-4.99, 1.49, 23.01], [-6.99, 6.45, 23.9], [-6.99, 11.2, 24.11], [-4.99, 9.39, 24.89], [-7.02, 3.62, 25.76], [-5.01, 5.63, 26.74], [-4.97, 0.6, 26.95], [-6.91, 7.24, 27.76], [-6.82, 2.23, 27.96], [-5.05, 8.73, 28.83], [-4.98, 4.12, 28.97], [-7.42, 0.17, 30.35], [-7.18, 5.88, 31.5], [-4.96, 7.6, 31.28], [-3.0, 2.22, 7.75], [-1.01, 0.53, 8.62], [-1.0, 5.28, 8.57], [-2.99, 10.08, 9.74], [-3.0, 4.04, 9.81], [-1.0, 7.88, 10.73], [-1.0, 1.49, 11.0], [-3.0, 6.42, 11.83], [-3.0, 11.21, 12.07], [-1.0, 9.39, 12.9], [-2.99, 3.57, 13.85], [-1.0, 5.38, 14.63], [-1.0, 0.63, 14.84], [-2.99, 7.3, 15.73], [-2.99, 2.0, 16.01], [-1.0, 9.64, 16.73], [-1.0, 4.33, 17.01], [-2.99, 11.0, 17.9], [-2.99, 6.26, 18.11], [-1.0, 8.07, 18.89], [-2.99, 2.25, 19.85], [-1.0, 0.44, 20.63], [-1.0, 5.18, 20.84], [-2.99, 10.15, 21.73], [-2.99, 3.82, 22.01], [-1.0, 7.81, 22.73], [-1.0, 1.49, 23.01], [-2.99, 6.45, 23.9], [-2.99, 11.2, 24.11], [-1.0, 9.39, 24.89], [-2.87, 3.58, 25.81], [-1.06, 5.37, 26.71], [-0.98, 0.62, 26.87], [-3.13, 7.44, 27.75], [-3.1, 2.11, 27.94], [-1.16, 10.28, 28.67], [-1.02, 4.35, 29.15], [-2.86, 11.28, 30.31], [-2.56, 6.58, 32.23], [-0.83, 7.97, 30.92], [-10.98, 2.22, 7.75], [-8.99, 0.53, 8.62], [-8.99, 5.28, 8.57], [-10.98, 10.08, 9.74], [-10.98, 4.04, 9.81], [-8.99, 7.88, 10.73], [-8.98, 1.49, 11.0], [-10.98, 6.42, 11.83], [-10.98, 11.21, 12.07], [-8.98, 9.39, 12.9], [-10.98, 3.57, 13.85], [-8.98, 5.38, 14.63], [-8.98, 0.63, 14.84], [-10.98, 7.3, 15.73], [-10.98, 2.0, 16.01], [-8.98, 9.64, 16.73], [-8.98, 4.33, 17.01], [-10.98, 11.0, 17.9], [-10.98, 6.26, 18.11], [-8.98, 8.07, 18.89], [-10.98, 2.25, 19.85], [-8.98, 0.44, 20.63], [-8.98, 5.18, 20.84], [-10.98, 10.15, 21.73], [-10.98, 3.82, 22.01], [-8.98, 7.81, 22.73], [-8.98, 1.49, 23.01], [-10.98, 6.45, 23.9], [-10.98, 11.2, 24.11], [-8.98, 9.39, 24.89], [-11.03, 3.65, 25.88], [-8.96, 5.37, 26.64], [-9.1, 0.66, 26.91], [-10.91, 7.28, 27.78], [-10.98, 2.17, 28.09], [-8.89, 10.39, 28.81], [-8.99, 4.17, 29.02], [-11.06, 11.13, 30.13], [-10.97, 6.01, 29.96], [-8.72, 7.9, 30.97], [-1.38, 11.43, 56.25], [-9.74, 10.25, 55.55], [-0.17, 9.09, 53.35], [-10.94, 0.95, 53.38], [-1.37, 11.42, 53.7], [-9.75, 10.26, 50.94], [-1.37, 11.42, 50.26], [-9.76, 10.25, 47.7], [-1.37, 11.42, 47.02], [-10.95, 0.95, 44.73], [-0.17, 9.09, 44.73], [-9.75, 10.26, 44.73], [-1.37, 11.42, 42.44], [-9.76, 10.26, 41.76], [-1.37, 11.42, 39.2], [-9.75, 10.25, 38.52], [-0.17, 9.09, 36.49], [-11.01, 0.96, 36.26], [-1.37, 11.4, 36.57], [-9.83, 10.39, 34.09], [-1.08, 10.83, 32.94], [-8.56, 2.12, 56.25], [-4.95, 0.94, 55.55], [-7.36, 11.42, 53.35], [-6.16, 3.27, 53.38], [-8.55, 2.11, 53.7], [-4.96, 0.95, 50.94], [-8.56, 2.11, 50.26], [-4.97, 0.95, 47.7], [-8.55, 2.11, 47.02], [-6.16, 3.27, 44.73], [-7.36, 11.42, 44.73], [-4.96, 0.95, 44.73], [-8.56, 2.11, 42.44], [-4.97, 0.95, 41.76], [-8.56, 2.11, 39.2], [-4.96, 0.95, 38.52], [-7.39, 11.5, 36.24], [-6.1, 3.22, 36.03], [-8.53, 2.13, 36.62], [-4.85, 0.86, 33.91], [-9.58, 1.7, 32.33], [-10.96, 6.78, 56.25], [-7.35, 5.59, 55.55], [-9.75, 4.44, 53.35], [-8.55, 7.93, 53.38], [-10.94, 6.76, 53.7], [-7.36, 5.6, 50.94], [-10.95, 6.76, 50.26], [-7.36, 5.6, 47.7], [-10.95, 6.76, 47.02], [-8.56, 7.93, 44.73], [-9.75, 4.44, 44.73], [-7.36, 5.6, 44.73], [-10.95, 6.76, 42.44], [-7.36, 5.6, 41.76], [-10.95, 6.76, 39.2], [-7.36, 5.6, 38.52], [-9.75, 4.36, 36.17], [-8.5, 7.99, 36.37], [-10.91, 6.74, 36.23], [-7.56, 5.69, 34.02], [-10.7, 7.19, 33.41], [-6.17, 9.1, 56.25], [-2.56, 7.92, 55.55], [-4.96, 6.77, 53.35], [-3.76, 10.25, 53.38], [-6.16, 9.09, 53.7], [-2.57, 7.93, 50.94], [-6.16, 9.09, 50.26], [-2.57, 7.93, 47.7], [-6.16, 9.09, 47.02], [-3.77, 10.26, 44.73], [-4.96, 6.76, 44.73], [-2.57, 7.93, 44.73], [-6.16, 9.09, 42.44], [-2.57, 7.93, 41.76], [-6.16, 9.09, 39.2], [-2.57, 7.93, 38.52], [-4.95, 6.74, 36.15], [-3.85, 10.32, 36.25], [-6.16, 9.1, 36.59], [-2.37, 8.0, 34.31], [-6.7, 9.92, 32.75], [-3.77, 4.45, 56.25], [-0.16, 3.26, 55.55], [-2.57, 2.11, 53.35], [-1.37, 5.6, 53.38], [-3.76, 4.44, 53.7], [-0.17, 3.27, 50.94], [-3.77, 4.44, 50.26], [-0.18, 3.27, 47.7], [-3.77, 4.44, 47.02], [-1.37, 5.6, 44.73], [-2.57, 2.11, 44.73], [-0.17, 3.28, 44.73], [-3.77, 4.44, 42.44], [-0.18, 3.27, 41.76], [-3.77, 4.44, 39.2], [-0.17, 3.27, 38.52], [-2.62, 2.05, 36.09], [-1.36, 5.38, 36.12], [-3.79, 4.44, 36.6], [-0.3, 2.96, 33.74], [-3.12, 2.71, 31.75]], "relaxed_positions_A": [[-6.99, 2.22, 7.75], [-5.0, 0.53, 8.62], [-5.0, 5.28, 8.57], [-6.99, 10.08, 9.74], [-6.99, 4.04, 9.81], [-4.99, 7.88, 10.73], [-4.99, 1.49, 11.0], [-6.99, 6.42, 11.83], [-6.99, 11.21, 12.07], [-4.99, 9.39, 12.9], [-6.99, 3.57, 13.85], [-4.99, 5.38, 14.63], [-4.99, 0.63, 14.84], [-6.99, 7.3, 15.73], [-6.99, 2.0, 16.01], [-4.99, 9.64, 16.73], [-4.99, 4.33, 17.01], [-6.99, 11.0, 17.9], [-6.99, 6.26, 18.11], [-4.99, 8.07, 18.89], [-6.99, 2.25, 19.85], [-4.99, 0.44, 20.63], [-4.99, 5.18, 20.84], [-6.99, 10.15, 21.73], [-6.99, 3.82, 22.01], [-4.99, 7.81, 22.73], [-4.99, 1.49, 23.01], [-6.99, 6.45, 23.9], [-6.99, 11.2, 24.11], [-4.99, 9.39, 24.89], [-7.01, 3.58, 25.76], [-4.98, 5.6, 26.8], [-4.97, 0.56, 26.92], [-6.93, 7.24, 27.79], [-6.85, 2.16, 27.96], [-5.04, 8.72, 28.78], [-5.0, 4.1, 29.0], [-7.34, 0.06, 30.36], [-7.14, 5.94, 31.48], [-4.95, 7.66, 31.23], [-3.0, 2.22, 7.75], [-1.01, 0.53, 8.62], [-1.0, 5.28, 8.57], [-2.99, 10.08, 9.74], [-3.0, 4.04, 9.81], [-1.0, 7.88, 10.73], [-1.0, 1.49, 11.0], [-3.0, 6.42, 11.83], [-3.0, 11.21, 12.07], [-1.0, 9.39, 12.9], [-2.99, 3.57, 13.85], [-1.0, 5.38, 14.63], [-1.0, 0.63, 14.84], [-2.99, 7.3, 15.73], [-2.99, 2.0, 16.01], [-1.0, 9.64, 16.73], [-1.0, 4.33, 17.01], [-2.99, 11.0, 17.9], [-2.99, 6.26, 18.11], [-1.0, 8.07, 18.89], [-2.99, 2.25, 19.85], [-1.0, 0.44, 20.63], [-1.0, 5.18, 20.84], [-2.99, 10.15, 21.73], [-2.99, 3.82, 22.01], [-1.0, 7.81, 22.73], [-1.0, 1.49, 23.01], [-2.99, 6.45, 23.9], [-2.99, 11.2, 24.11], [-1.0, 9.39, 24.89], [-2.91, 3.6, 25.81], [-0.98, 5.37, 26.67], [-0.99, 0.65, 26.86], [-3.1, 7.38, 27.79], [-3.12, 2.1, 27.91], [-1.15, 10.3, 28.68], [-1.01, 4.34, 29.1], [-2.87, 11.29, 30.3], [-2.52, 6.55, 32.26], [-0.8, 7.97, 30.95], [-10.98, 2.22, 7.75], [-8.99, 0.53, 8.62], [-8.99, 5.28, 8.57], [-10.98, 10.08, 9.74], [-10.98, 4.04, 9.81], [-8.99, 7.88, 10.73], [-8.98, 1.49, 11.0], [-10.98, 6.42, 11.83], [-10.98, 11.21, 12.07], [-8.98, 9.39, 12.9], [-10.98, 3.57, 13.85], [-8.98, 5.38, 14.63], [-8.98, 0.63, 14.84], [-10.98, 7.3, 15.73], [-10.98, 2.0, 16.01], [-8.98, 9.64, 16.73], [-8.98, 4.33, 17.01], [-10.98, 11.0, 17.9], [-10.98, 6.26, 18.11], [-8.98, 8.07, 18.89], [-10.98, 2.25, 19.85], [-8.98, 0.44, 20.63], [-8.98, 5.18, 20.84], [-10.98, 10.15, 21.73], [-10.98, 3.82, 22.01], [-8.98, 7.81, 22.73], [-8.98, 1.49, 23.01], [-10.98, 6.45, 23.9], [-10.98, 11.2, 24.11], [-8.98, 9.39, 24.89], [-11.02, 3.58, 25.88], [-8.94, 5.3, 26.61], [-9.09, 0.64, 26.94], [-10.92, 7.24, 27.73], [-10.97, 2.18, 28.15], [-8.89, 10.31, 28.88], [-8.98, 4.15, 28.99], [-11.07, 11.11, 30.16], [-10.97, 6.05, 29.96], [-8.79, 7.91, 30.95], [-1.38, 11.47, 56.21], [-9.75, 10.29, 55.51], [-0.18, 9.14, 53.31], [-10.95, 0.99, 53.34], [-1.37, 11.46, 53.66], [-9.76, 10.3, 50.9], [-1.38, 11.46, 50.22], [-9.76, 10.3, 47.66], [-1.38, 11.46, 46.98], [-10.96, 0.99, 44.69], [-0.18, 9.13, 44.69], [-9.76, 10.3, 44.69], [-1.38, 11.46, 42.4], [-9.76, 10.3, 41.73], [-1.38, 11.46, 39.16], [-9.76, 10.3, 38.48], [-0.15, 9.14, 36.47], [-11.0, 1.01, 36.26], [-1.38, 11.43, 36.45], [-9.87, 10.41, 34.05], [-1.14, 10.88, 33.01], [-8.57, 2.16, 56.21], [-4.96, 0.98, 55.51], [-7.36, 11.46, 53.31], [-6.16, 3.31, 53.34], [-8.56, 2.15, 53.66], [-4.97, 0.99, 50.9], [-8.56, 2.15, 50.22], [-4.97, 0.99, 47.66], [-8.56, 2.15, 46.98], [-6.17, 3.32, 44.69], [-7.36, 11.46, 44.69], [-4.97, 0.99, 44.69], [-8.56, 2.15, 42.4], [-4.97, 0.99, 41.73], [-8.56, 2.15, 39.16], [-4.97, 0.99, 38.48], [-7.39, 11.55, 36.22], [-6.09, 3.25, 36.01], [-8.53, 2.18, 36.56], [-4.84, 0.87, 33.85], [-9.53, 1.63, 32.31], [-10.96, 6.82, 56.21], [-7.35, 5.63, 55.51], [-9.76, 4.48, 53.31], [-8.56, 7.97, 53.34], [-10.95, 6.81, 53.66], [-7.36, 5.64, 50.9], [-10.96, 6.81, 50.22], [-7.37, 5.64, 47.66], [-10.96, 6.8, 46.98], [-8.56, 7.97, 44.69], [-9.76, 4.48, 44.69], [-7.36, 5.64, 44.69], [-10.96, 6.81, 42.4], [-7.37, 5.64, 41.73], [-10.96, 6.81, 39.16], [-7.36, 5.64, 38.48], [-9.73, 4.41, 36.17], [-8.52, 8.05, 36.38], [-10.93, 6.78, 36.16], [-7.51, 5.8, 33.99], [-10.72, 7.14, 33.45], [-6.17, 9.14, 56.21], [-2.56, 7.96, 55.51], [-4.97, 6.81, 53.31], [-3.77, 10.3, 53.34], [-6.16, 9.13, 53.66], [-2.57, 7.97, 50.9], [-6.17, 9.13, 50.22], [-2.58, 7.97, 47.66], [-6.17, 9.13, 46.98], [-3.77, 10.3, 44.69], [-4.97, 6.8, 44.69], [-2.57, 7.97, 44.69], [-6.17, 9.13, 42.4], [-2.58, 7.97, 41.73], [-6.17, 9.13, 39.16], [-2.57, 7.97, 38.48], [-4.96, 6.78, 36.17], [-3.85, 10.35, 36.26], [-6.18, 9.14, 36.49], [-2.4, 8.0, 34.29], [-6.72, 9.83, 32.86], [-3.78, 4.49, 56.21], [-0.17, 3.31, 55.51], [-2.57, 2.15, 53.31], [-1.37, 5.64, 53.34], [-3.77, 4.48, 53.66], [-0.18, 3.32, 50.9], [-3.77, 4.48, 50.22], [-0.18, 3.31, 47.66], [-3.77, 4.48, 46.98], [-1.38, 5.64, 44.69], [-2.57, 2.15, 44.69], [-0.18, 3.32, 44.69], [-3.77, 4.48, 42.4], [-0.18, 3.32, 41.73], [-3.77, 4.48, 39.16], [-0.18, 3.31, 38.48], [-2.61, 2.1, 36.07], [-1.37, 5.45, 36.16], [-3.8, 4.47, 36.56], [-0.28, 3.06, 33.66], [-3.09, 2.74, 31.69]], "largest_force_eV_per_A": 0.022}, "notes_on_the_results": {"warnings": ["The slab of Ba₄As₂O carries a field, by which its levels are put 0.27 eV higher at the interface than in its middle. The values are less sure for that.", "The joined cell has rearranged, moving an atom of Sb in Sb₂Se₃ by 2.2 Å and an atom of Ba in Ba₄As₂O by 2.4 Å, and another search could end elsewhere.", "The crystals have begun to react or mix, and the values include that. These atoms have lost at least half of their shortest bonds to their own crystal, and are bonded to the other: 1 Sb of Sb₂Se₃ (from Se to As) and 2 Ba of Ba₄As₂O (from O to Se)."]}, "run_times": ["structure search with the learned potential PET-MAD and D3 (225 atoms): 435 s on 16 vCPUs (AMD EPYC).", "r²SCAN+rVV10 potentials and edges of a bulk crystal in our DFT code, 2 runs (7 to 20 atoms): 6 to 27 s each on 16 vCPUs (AMD EPYC).", "HSE06 band edges of a bulk crystal in our DFT code, 2 runs (7 to 20 atoms): 10 to 43 s each on 16 vCPUs (AMD EPYC).", "r²SCAN+rVV10 relaxation of a slab in our DFT code, 3 runs (105 to 225 atoms): 271 to 6,721 s each on 16 vCPUs (Intel Xeon).", "r²SCAN+rVV10 single point of a slab in our DFT code, 3 runs (105 to 225 atoms): 88 to 863 s each on 16 vCPUs (AMD EPYC, Intel Xeon)."]}